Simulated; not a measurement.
{"material": "amorphous Si₈₉Y₁₁ oxide", "family": "silicate, aluminate and oxynitride glasses", "design": {"Al": 0, "Mg": 0, "Sr": 0, "La": 0, "Y": 11, "Sc": 0, "Ta": 0, "Ti": 0, "nitrogen": 0}, "nominal_atomic_percent": {"Si": 30.22, "Y": 3.73, "O": 66.04}, "method": "One small cell of this glass, which a learned potential quenched from the melt. r²SCAN in the DFT code relaxed the atoms without spin, in a cell whose volume the potential had set, and HSE06 was run on the result. A gap lies between a cell's highest filled and lowest empty levels at Γ, so tail and defect states count. The formation energy is from the elements' crystals and O₂ and N₂ molecules, with no correction. The quench is many orders of magnitude faster than any real melt's, and the glass has no hydrogen or pores, so a deposited film may be denser or lighter. This composition may crystallise or unmix when it is really melted.", "check_against_measurements": "None of these values has been checked against measurements.", "atoms_in_the_cell": {"O": 54, "Si": 24, "Y": 4}, "shows_crystalline_order": false, "formation_energy_ev_per_atom": -3.013, "r2scan_gap_ev": 5.227, "hse06_gap_ev": 6.327, "relaxation": {"converged": true, "steps": 6, "energy_change_ev": -0.095, "largest_force_left_ev_per_angstrom": 0.028}, "structure_from_the_learned_potential": {"cubic_cell_side_angstrom": 10.74, "positions_angstrom": {"O": [[7.897, 6.992, 9.695], [3.072, 4.548, 9.705], [7.684, 9.268, 0.066], [1.956, 7.395, 6.078], [7.628, 1.061, 10.135], [0.716, 10.108, 4.248], [0.261, 8.694, 1.942], [0.681, 5.164, 3.733], [10.282, 1.483, 5.492], [4.641, 8.976, 1.881], [6.839, 2.806, 1.414], [1.778, 0.879, 7.395], [1.323, 4.864, 7.84], [5.852, 7.215, 6.774], [0.952, 1.947, 9.696], [8.515, 9.689, 8.545], [3.868, 8.599, 10.183], [6.957, 4.681, 10.439], [3.002, 0.231, 9.606], [6.177, 9.943, 6.49], [3.188, 3.064, 7.247], [4.128, 6.501, 4.891], [7.571, 5.197, 7.882], [8.57, 5.876, 5.633], [7.086, 5.368, 2.337], [10.05, 7.921, 7.537], [5.924, 7.227, 0.406], [9.016, 1.398, 1.524], [10.311, 7.632, 4.205], [6.475, 0.265, 1.603], [2.149, 4.354, 1.363], [2.192, 8.009, 3.584], [10.403, 8.134, 10.161], [2.097, 1.679, 5.015], [3.889, 9.125, 5.199], [0.419, 10.166, 8.909], [3.468, 6.56, 0.887], [8.241, 3.217, 6.161], [8.933, 2.817, 3.703], [7.835, 0.776, 5.147], [4.203, 0.837, 6.28], [7.927, 8.72, 5.092], [4.01, 5.467, 7.369], [5.999, 10.144, 3.91], [9.481, 4.756, 9.605], [7.116, 8.403, 2.286], [4.823, 4.336, 1.084], [0.447, 1.625, 3.002], [0.471, 6.152, 1.116], [5.757, 10.241, 9.273], [3.891, 9.404, 7.736], [6.091, 4.831, 5.75], [10.455, 3.722, 1.644], [8.879, 7.182, 1.302]], "Si": [[8.8, 2.068, 5.151], [0.675, 8.625, 3.539], [7.619, 4.713, 6.323], [3.459, 4.969, 0.564], [10.114, 8.963, 8.781], [4.527, 9.983, 6.388], [7.484, 7.726, 0.507], [7.359, 10.287, 9.618], [7.069, 10.091, 5.117], [2.823, 1.67, 6.481], [1.516, 0.638, 8.977], [6.468, 4.385, 1.234], [9.886, 2.398, 2.446], [7.467, 1.402, 1.0], [6.052, 9.642, 2.389], [4.147, 9.859, 9.246], [4.461, 7.834, 0.713], [0.728, 0.981, 4.472], [5.0, 6.005, 6.196], [8.019, 5.356, 9.46], [0.795, 4.909, 2.181], [2.895, 4.505, 7.984], [3.042, 7.752, 4.966], [10.433, 7.577, 0.917]], "Y": [[0.625, 3.999, 9.956], [7.787, 7.834, 7.178], [0.272, 6.228, 5.888], [8.205, 6.919, 3.547]]}}, "structure_relaxed_by_dft": {"cubic_cell_side_angstrom": 10.74, "positions_angstrom": {"O": [[7.906, 7.002, 9.692], [3.053, 4.56, 9.698], [7.718, 9.261, 0.095], [1.968, 7.386, 6.077], [7.636, 1.052, 10.136], [0.71, 10.112, 4.268], [0.224, 8.723, 1.962], [0.752, 5.126, 3.775], [10.236, 1.479, 5.486], [4.651, 8.995, 1.814], [6.826, 2.803, 1.414], [1.782, 0.828, 7.395], [1.306, 4.857, 7.842], [5.842, 7.213, 6.792], [0.982, 1.914, 9.686], [8.53, 9.672, 8.562], [3.886, 8.542, 10.123], [7.01, 4.673, 10.45], [3.036, 0.196, 9.599], [6.155, 9.973, 6.443], [3.147, 3.059, 7.264], [4.142, 6.534, 4.884], [7.599, 5.211, 7.888], [8.519, 5.911, 5.64], [7.073, 5.335, 2.367], [10.049, 7.881, 7.563], [5.942, 7.2, 0.4], [9.024, 1.447, 1.505], [10.317, 7.624, 4.224], [6.513, 0.254, 1.599], [2.151, 4.365, 1.344], [2.174, 8.004, 3.577], [10.413, 8.096, 10.176], [2.059, 1.691, 5.04], [3.841, 9.152, 5.184], [0.449, 10.121, 8.927], [3.473, 6.565, 0.887], [8.233, 3.243, 6.154], [8.926, 2.851, 3.699], [7.791, 0.812, 5.085], [4.182, 0.856, 6.271], [7.93, 8.762, 5.09], [3.97, 5.48, 7.345], [5.969, 10.113, 3.888], [9.526, 4.806, 9.605], [7.103, 8.393, 2.275], [4.831, 4.35, 1.057], [0.423, 1.628, 3.02], [0.487, 6.18, 1.19], [5.791, 10.183, 9.284], [3.913, 9.387, 7.708], [6.062, 4.823, 5.776], [10.471, 3.746, 1.66], [8.878, 7.152, 1.309]], "Si": [[8.774, 2.092, 5.132], [0.663, 8.633, 3.548], [7.592, 4.73, 6.331], [3.461, 4.975, 0.548], [10.128, 8.927, 8.798], [4.51, 10.009, 6.36], [7.494, 7.716, 0.508], [7.38, 10.273, 9.645], [7.049, 10.116, 5.08], [2.8, 1.67, 6.491], [1.544, 0.597, 8.978], [6.472, 4.383, 1.226], [9.886, 2.428, 2.453], [7.475, 1.413, 0.995], [6.052, 9.639, 2.36], [4.171, 9.828, 9.222], [4.479, 7.82, 0.682], [0.705, 0.987, 4.485], [4.986, 6.018, 6.196], [8.055, 5.373, 9.461], [0.824, 4.918, 2.219], [2.878, 4.509, 7.98], [3.036, 7.759, 4.95], [10.43, 7.578, 0.948]], "Y": [[0.644, 3.967, 9.965], [7.78, 7.853, 7.16], [0.277, 6.247, 5.943], [8.173, 6.924, 3.56]]}}, "run_times": ["a learned potential's quench at 7 K/ps in LAMMPS, 4 melts to a run, 4 runs (398 to 400 atoms): 2,809 to 2,851 s each on 4 vCPUs (AMD EPYC).", "a learned potential's quench of 6 small cells in LAMMPS (80 atoms): 193 s on 4 vCPUs (AMD EPYC).", "r²SCAN relaxation, 6 runs (80 to 82 atoms): 25 to 94 s each on 16 vCPUs (AMD EPYC, Intel Xeon).", "r²SCAN single point, 6 runs (80 to 82 atoms): 5 to 9 s each on 16 vCPUs (AMD EPYC).", "HSE06 single point, 6 runs (80 to 82 atoms): 9 to 33 s each on 16 vCPUs (AMD EPYC, Intel Xeon)."]}